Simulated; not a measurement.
{"formula": "FrRbVS3", "space_group": "C2/m", "property": "Bader charges", "method": {"name": "r²SCAN+rVV10, with Bader's analysis of the density", "program": "our DFT code", "known_error": "In our tests on over 100 crystals, our DFT code's and VASP's mean charges of an element differed by 0.01 e in the median, and by about 0.3 e at most, in perchlorates, where our DFT code's match a calculation with all the electrons."}, "notes": ["A Bader charge is not an oxidation state: in a salt it's usually smaller, and in an alloy it also counts how the atoms share the space.", "Our own script averages the atoms' charges, and gives any maximum of the density on a bond between two like atoms of a non-metal or metalloid to those atoms.", "The values leave out spin–orbit coupling.", "The remaining notes are on the crystal's structure and ground state.", "Nearly all the compounds of Fr from which the hull is built are copies of like elements' compounds, so a missing competing phase is likelier than usual."], "caution": "The crystal's structure or ground state is in some doubt; see the notes after the results.", "structure": {"cell": {"a": 13.677, "b": 7.113, "c": 9.94, "beta": 127.9}, "sites": [["Fr", "4i", 0.2069, 0, 0.8194], ["Rb", "4i", 0.4207, 0, 0.6514], ["V", "4i", 0.1088, 0, 0.1681], ["S", "4g", 0, 0.2456, 0], ["S", "4i", 0.1132, 0, 0.3871], ["S", "4i", 0.2928, 0, 0.2402]], "relaxed_in": "r²SCAN+rVV10", "starting_structure": "a guess, made by putting other elements into another crystal's structure, with its cell estimated from like compounds, by learned potentials and a fit to DFT's volumes"}, "values": {"mean_charges_e": {"Fr": 0.83, "Rb": 0.83, "V": 1.51, "S": -1.05}, "mean_basin_volumes_Å3": {"Fr": 42.8, "Rb": 28.6, "V": 10.4, "S": 35.9}}, "ground_state": {"method": "r²SCAN+rVV10", "program": "our DFT code", "energy_above_hull_meV_per_atom": 0, "magnetic_order": "none"}, "notes_on_the_results": {"notes": ["The remaining notes are on the crystal's structure and ground state.", "The crystal's relaxation began in space group P-1 with 12 atoms in the primitive cell, and ended within 0.03 Å of the higher symmetry of space group C2/m.", "At its size, the gap in r²SCAN+rVV10 is typically 20 to 40% too narrow, by our tests, and can be under half the real one."]}, "run_times": {"this_property": ["Our DFT code, r²SCAN+rVV10 single point with Bader charges (12 atoms, 120 k-points): 34 s on 16 vCPUs (Intel Xeon)."]}}